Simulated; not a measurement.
{"material": "Fm-3m Cu(111) on P-3m1 CaZn₂P₂(0001)", "family": "metals on semiconductors and insulators", "design": {"substrate": "CaZn2P2", "film": "Cu", "fit": 1}, "method": "One abrupt interface between two stoichiometric slabs in vacuum, at 0 K, with the film strained to the substrate. Indices are on the axes of each space group's standard setting. Each crystal was relaxed beforehand in r²SCAN+rVV10 in VASP. The learned potential PET-MAD ranked its faces and endings, and with D3 chose the arrangement, and but for magnetic metals and some other magnets set the film's thinning and inner displacements and each slab's far face, which DFT holds as they are. r²SCAN+rVV10 in our DFT code (PAW, 480 eV, dipole correction) relaxed up to 6 Å on each side of the interface, and the same atoms of each slab alone, for up to three pairs of endings. The values are those of the pair with the highest work of separation less the cost of its two cuts, which is the potential's less what the bare slabs gain in DFT. Band edges are those of the unstrained bulk crystals in HSE06, plus any spin–orbit shift from r²SCAN in VASP, lined up by the atoms' potentials in each slab's middle, and followed to the interface along any field there.", "check_against_measurements": {"summary": "The barriers were compared with published measurements on 249 pairs, whatever face was measured and with a pair's two barriers related by its measured gap, and were 0.45 eV off for electrons and 0.53 for holes (root mean square), with the largest misses on wide gaps. Their differences between two substrates under one metal beat predicting none, though for electrons only narrowly without the gaps of over 5 eV, but those between two metals on one substrate didn't: they were 0.44 eV off against 0.38, though 70% of those measured at 0.2 eV or more had the right sign. The works were compared with those of 62 pairs, mostly from liquid drops on ceramics or glass and then raised by 28% (the median by which the solid metals' calculated surface energies exceed their liquids' measured surface tensions), and were 0.76 J/m² too high on average, most of all on nitrides, SiC and diamond, and their differences were worse than predicting none (1.04 against 0.54 J/m²). The dipole is unchecked. Where two metals' barriers were calculated to differ by 0.65 eV or more, the measured difference was typically a third of that, so a ranking of metals is the calculation's, and may not hold in real contacts. The 25 electron barriers that were calculated at 0.6 eV or less, with 1.5 eV or more for holes, were 0.5 eV too low on average. About a fifth of the library was added after this comparison: most of its magnets, ordered alloys and semimetals, every crystal of over 24 atoms, and those with Pr, Nd or a noble gas. Eleven electron barriers with those metals, seven of them Cr's, were then 0.77 eV off, or 0.43 without Cr on BN, which was 2.2 eV too low. Three more were stopped unfinished.", "properties": {"electron barrier": {"bar": "missed, with an error in a change of substrate of 0.63 eV, against a bar of 0.40 and 1.31 for predicting no change", "least_change_taken_as_resolved": "0.65 eV"}, "hole barrier": {"bar": "missed, with an error in a change of substrate of 0.80 eV, against a bar of 0.40 and 1.71 for predicting no change", "least_change_taken_as_resolved": "0.8 eV"}}, "failed": {"a barrier's change between two metals on one substrate": "an error of 0.44 eV, against a bar of 0.40 and 0.38 for predicting no change", "work of separation": "an error in a change of 1.04 J/m², against a bar of 0.45 and 0.54 for predicting no change"}}, "warnings": ["Nothing tests how far the two crystals would react in time, or whether this interface could be grown. Other faces, endings or oxygen contents can give very different values."], "caution": "Some of these results are doubtful; see the notes after them.", "substrate": {"formula": "CaZn2P2", "space_group": "P-3m1", "lattice_lengths_A": [4.004, 4.004, 6.79], "face": "(0001)", "cells_in_the_ending": 1, "outer_planes_before_relaxing": "Zn, P at 0.7 Å, Ca at 2.5 Å", "on_the_relaxed_bare_face": "each element's outermost atom lies at a depth of 0.0 Å for Zn, 0.4 Å for P and 2.3 Å for Ca", "hse06_gap_eV": 1.5, "r2scan_rvv10_gap_without_spin_orbit_coupling_eV": 1.08, "spin_orbit_coupling_included": true, "bare_ionisation_energy_eV": 4.83, "bare_electron_affinity_eV": 3.33}, "film": {"formula": "Cu", "space_group": "Fm-3m", "lattice_lengths_A": [3.569, 3.569, 3.569], "face": "(111)", "cells_in_the_ending": 1, "outer_planes_before_relaxing": "Cu, Cu at 2.1 Å", "note": "The lattice lengths are the unstrained crystal's, and the bare levels the strained film's.", "bare_work_function_eV": 4.74}, "fit": "7 cells of Cu(111) on 3 of CaZn₂P₂(0001), with [2-31] along [1-100], in 41.6 Å² and 102 atoms; the film is strained by +3.9% and +3.9% in the plane and −2.5% along its normal", "values": {"electron_barrier_eV": 0.68, "hole_barrier_eV": 0.82, "work_of_separation_J_per_m2": 1.68, "shortest_distance_across_A": 2.35, "interface_dipole_eV": 0.72}, "standard_errors": {}, "definitions": {"electron_barrier_eV": "The substrate's conduction edge less the Fermi level.", "hole_barrier_eV": "The Fermi level less the substrate's valence edge.", "work_of_separation_J_per_m2": "The energy to part the interface into two relaxed slabs, with the film still strained.", "shortest_distance_across_A": "The shortest distance between an atom of the substrate and one of the film.", "interface_dipole_eV": "How far joining raises the film's levels against the substrate's, from where a common vacuum level puts them."}, "search": ["the learned potential PET-MAD, with D3's dispersion, relaxed 32 placings, and has a work of separation of 1.91 J/m² for this one", "CaZn₂P₂ ends, before relaxing and in one cell of its face, in Zn, P at 0.7 Å, Ca at 2.5 Å"], "other_endings": [], "bonding": "shortest distance across 2.35 Å (Cu–Zn, the film's atom first); contacts within 1.17 times their covalent radii and 0.7 Å of both atoms' shortest: Cu–Zn 21.6 per nm² at 2.35–2.84 Å, Cu–P 9.6 per nm² at 2.46–2.75 Å", "structure": {"cell_A": [[0.0, 6.935, 0.0], [-6.006, -3.467, 0.0], [0.0, 0.0, 50.4]], "symbols": "Zn P Ca P Zn Zn P Ca P Zn Zn P Ca P Zn Zn P Ca P Zn Zn P Ca P Zn Zn P Ca P Zn Zn P Ca P Zn Zn P Ca P Zn Zn P Ca P Zn Zn P Ca P Zn Zn P Ca P Zn Zn P Ca P Zn Cu Cu Cu Cu Cu Cu Cu Cu Cu Cu Cu Cu Cu Cu Cu Cu Cu Cu Cu Cu Cu Cu Cu Cu Cu Cu Cu Cu Cu Cu Cu Cu Cu Cu Cu Cu Cu Cu Cu Cu Cu Cu", "substrate_atoms": 60, "positions_from_the_learned_potential_A": [[-2.0, 1.16, 6.78], [-4.01, 2.31, 7.13], [-4.0, -0.0, 9.04], [-2.0, 1.16, 10.81], [-4.0, 2.31, 11.51], [-2.0, 1.16, 13.32], [-4.0, 2.31, 14.02], [-4.0, -0.0, 15.81], [-2.0, 1.16, 17.6], [-4.0, 2.31, 18.3], [-2.0, 1.16, 20.11], [-4.0, 2.31, 20.81], [-4.0, -0.0, 22.6], [-2.0, 1.16, 24.39], [-4.0, 2.31, 25.09], [-2.0, 1.16, 26.9], [-4.0, 2.31, 27.61], [-4.01, 0.04, 29.36], [-2.0, 1.15, 31.27], [-3.92, 2.43, 31.72], [-4.01, -2.31, 6.78], [-0.0, 2.31, 7.13], [-0.0, -0.0, 9.04], [-4.0, 4.62, 10.81], [0.0, 2.31, 11.51], [-4.0, -2.31, 13.32], [0.0, 2.31, 14.02], [0.0, 0.0, 15.81], [-4.0, -2.31, 17.6], [0.0, 2.31, 18.3], [-4.0, -2.31, 20.11], [0.0, 2.31, 20.81], [0.0, 0.0, 22.6], [-4.0, -2.31, 24.39], [0.0, 2.31, 25.09], [-4.0, -2.31, 26.9], [-6.0, -1.16, 27.61], [-0.04, 6.9, 29.37], [-4.0, 4.62, 30.93], [-5.94, -1.29, 31.72], [-0.0, 4.62, 6.78], [-2.0, -1.16, 7.13], [-2.0, 3.47, 9.04], [-0.0, 4.62, 10.81], [-2.0, 5.78, 11.51], [0.0, 4.62, 13.32], [-2.0, 5.78, 14.02], [-2.0, 3.47, 15.81], [0.0, 4.62, 17.6], [-2.0, 5.78, 18.3], [0.0, 4.62, 20.11], [-2.0, 5.78, 20.81], [-2.0, 3.47, 22.6], [0.0, 4.62, 24.39], [-2.0, 5.78, 25.09], [0.0, 4.62, 26.9], [-2.01, -1.16, 27.61], [-1.96, 3.45, 29.37], [-0.0, 4.62, 31.67], [-2.15, -1.15, 31.71], [-1.73, -0.32, 43.62], [-2.88, -1.31, 41.66], [-3.17, 0.17, 39.67], [-1.77, -0.33, 37.68], [-2.92, -1.32, 35.62], [-3.13, 0.2, 33.68], [-5.16, 3.64, 43.62], [-0.3, 6.12, 41.66], [-0.59, 0.67, 39.67], [-5.15, 3.64, 37.67], [-0.33, 6.15, 35.74], [-0.64, 0.69, 33.68], [-0.02, 4.63, 43.62], [-1.16, 3.64, 41.66], [-1.45, 5.13, 39.67], [-0.02, 4.63, 37.69], [-1.17, 3.6, 35.75], [-1.39, 5.05, 33.82], [-2.59, 4.14, 43.62], [-3.73, 3.14, 41.66], [-4.03, -2.3, 39.67], [-2.6, 4.15, 37.67], [-3.73, 3.18, 35.63], [-4.02, -2.31, 33.44], [-3.45, 1.66, 43.62], [-4.59, 0.67, 41.66], [-4.88, 2.15, 39.67], [-3.44, 1.69, 37.69], [-4.56, 0.68, 35.75], [-4.96, 2.14, 33.81], [-4.31, -0.82, 43.62], [-5.45, -1.81, 41.66], [-5.74, -0.32, 39.67], [-4.32, -0.83, 37.67], [-5.43, -1.84, 35.63], [-5.7, -0.25, 33.82], [-0.87, 2.15, 43.62], [-2.02, 1.16, 41.66], [-2.31, 2.65, 39.67], [-0.85, 2.13, 37.69], [-2.02, 1.16, 35.72], [-2.3, 2.61, 33.7]], "relaxed_positions_A": [[-2.0, 1.16, 6.78], [-4.01, 2.31, 7.13], [-4.0, -0.0, 9.04], [-2.0, 1.16, 10.81], [-4.0, 2.31, 11.51], [-2.0, 1.16, 13.32], [-4.0, 2.31, 14.02], [-4.0, 0.0, 15.81], [-2.0, 1.16, 17.6], [-4.0, 2.31, 18.3], [-2.0, 1.16, 20.11], [-4.0, 2.31, 20.81], [-4.0, 0.0, 22.6], [-2.0, 1.16, 24.39], [-4.0, 2.31, 25.09], [-2.0, 1.16, 26.9], [-4.0, 2.31, 27.6], [-4.02, 0.03, 29.37], [-2.0, 1.16, 31.21], [-3.93, 2.39, 31.73], [-4.01, -2.31, 6.78], [-0.0, 2.31, 7.13], [-0.0, -0.0, 9.04], [-4.0, 4.62, 10.81], [0.0, 2.31, 11.51], [-4.0, -2.31, 13.32], [0.0, 2.31, 14.02], [0.0, 0.0, 15.81], [-4.0, -2.31, 17.6], [0.0, 2.31, 18.3], [-4.0, -2.31, 20.11], [0.0, 2.31, 20.81], [0.0, 0.0, 22.6], [-4.0, -2.31, 24.39], [0.0, 2.31, 25.09], [-4.0, -2.31, 26.9], [-6.0, -1.16, 27.6], [-0.02, 6.91, 29.37], [-4.0, 4.62, 31.0], [-5.97, -1.26, 31.73], [-0.0, 4.62, 6.78], [-2.0, -1.16, 7.13], [-2.0, 3.47, 9.04], [-0.0, 4.62, 10.81], [-2.0, 5.78, 11.51], [0.0, 4.62, 13.32], [-2.0, 5.78, 14.02], [-2.0, 3.47, 15.81], [0.0, 4.62, 17.6], [-2.0, 5.78, 18.3], [0.0, 4.62, 20.11], [-2.0, 5.78, 20.81], [-2.0, 3.47, 22.6], [0.0, 4.62, 24.39], [-2.0, 5.78, 25.09], [0.0, 4.62, 26.9], [-2.01, -1.16, 27.6], [-1.97, 3.47, 29.37], [-0.0, 4.62, 31.52], [-2.11, -1.13, 31.73], [-1.73, -0.31, 43.68], [-2.87, -1.31, 41.71], [-3.16, 0.18, 39.72], [-1.76, -0.33, 37.73], [-2.92, -1.31, 35.66], [-3.13, 0.19, 33.71], [-5.16, 3.65, 43.68], [-0.3, 6.12, 41.71], [-0.59, 0.68, 39.72], [-5.15, 3.65, 37.71], [-0.33, 6.14, 35.78], [-0.62, 0.69, 33.71], [-0.01, 4.64, 43.68], [-1.15, 3.65, 41.71], [-1.45, 5.13, 39.72], [-0.02, 4.63, 37.73], [-1.17, 3.6, 35.78], [-1.4, 5.07, 33.85], [-2.59, 4.14, 43.68], [-3.73, 3.15, 41.71], [-4.02, -2.3, 39.72], [-2.6, 4.15, 37.71], [-3.72, 3.18, 35.66], [-4.02, -2.3, 33.46], [-3.44, 1.67, 43.68], [-4.59, 0.68, 41.71], [-4.88, 2.16, 39.72], [-3.44, 1.69, 37.73], [-4.56, 0.69, 35.78], [-4.96, 2.15, 33.84], [-4.3, -0.81, 43.68], [-5.44, -1.8, 41.71], [-5.74, -0.32, 39.72], [-4.31, -0.83, 37.71], [-5.43, -1.84, 35.66], [-5.71, -0.25, 33.84], [-0.87, 2.16, 43.68], [-2.01, 1.17, 41.71], [-2.3, 2.66, 39.72], [-0.85, 2.13, 37.73], [-2.02, 1.16, 35.75], [-2.31, 2.62, 33.72]], "largest_force_eV_per_A": 0.034}, "notes_on_the_results": {"known_limit": "Against measurements of liquid metals on crystals with a gap, this method's works of separation did worse than predicting no change. They are those of ideal, clean faces, and can be many times the measured ones, above all on diamond, SiC and nitrides. "}, "run_times": ["structure search with the learned potential PET-MAD and D3 (102 atoms): 209 s on 16 vCPUs (AMD EPYC).", "r²SCAN+rVV10 potentials and edges of a bulk crystal in our DFT code (5 atoms): 6 s on 16 vCPUs (AMD EPYC).", "HSE06 band edges of a bulk crystal in our DFT code (5 atoms): 8 s on 16 vCPUs (AMD EPYC).", "r²SCAN+rVV10 relaxation of a slab in our DFT code, 3 runs (42 to 102 atoms): 49 to 676 s each on 16 vCPUs (AMD EPYC).", "r²SCAN+rVV10 single point of a slab in our DFT code, 3 runs (42 to 102 atoms): 78 to 331 s each on 16 vCPUs (AMD EPYC)."]}